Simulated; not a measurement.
{"capacitor": "A film of wurtzite Al₀.₆₇Sc₀.₃₃N (0001), 8 cation planes thick, at the polar bulk's lattice, between Si-ended CoSi₂(111) electrodes, polarised upwards, with one N vacancy in the outermost layer at the top face", "model": "It's a periodic stack at 0 K, which starts as one domain with abrupt, coherent interfaces, though the search may move their outermost anions. One slab of the electrode joins the film's top to the next image's bottom, which shorts the capacitor. The cell's area is 82.9 Å², each plane has 9 of the film's cations, and the electrodes are strained onto it. The alloy is one ordered arrangement, with the same composition in every layer, and its rarer cations in zigzag chains of neighbours across the film, so its gap can differ from a random alloy's. Unless a change is named, the film starts stoichiometric, in whole bilayers. Polarisation is counted from the flat, layered form's, so it points to the metal-polar face.", "method": "Plane-wave PAW DFT in VASP 6.6.1 at 520 eV, with 2 irreducible k-points, Gaussian smearing of 0.15 eV and no spin. For each face the learned potential PET-MAD proposed structures, from a basin-hopping search of the registry and the outermost atoms' places, at one orientation of the electrode. Where it found several low ones, they were ranked by three DFT steps each, in a film of 6 cation planes whose middle was held as in the bulk. The whole stack's atoms and its third cell vector were then relaxed in r²SCAN+rVV10, with PET-MAD proposing the steps. Every other method is a single point on that structure. In that relaxed stack PET-MAD tried 9 anions to take. After three DFT steps its best starts had 0.00 eV, 0.03 eV and 0.01 eV (from the unrelaxed site) over the one that was relaxed in r²SCAN+rVV10, as a neutral cell. The defect repeats every 83 Å² (1.2×10¹⁴ cm⁻²), with its nearest image 9.8 Å away. A defect can trade electrons with the electrodes, and a charged one is then a sheet of charge, which can cost more than a dilute one would. The N goes to N₂ at 0 K, with no zero-point energy or correction of the molecule's binding. Where atoms took each other's sites, the defect is given where it ended. The emptied site is carried with the cation planes beside it. The bands' shifts are those of the electrostatic potential at the cations. A barrier is the distance from the Fermi level to the film's band edge, extrapolated to its outermost cations along the straight line of the electrostatic potential at its middle's atoms, whose slope is the field. In a polar (001) fluorite that line is fitted with a tail from each face, which falls to 31% a plane, so its field is the one that the middle would have without the faces' distortions. r²SCAN+rVV10's edges are those of a crystal that repeats the film's middle, on a Γ-centred mesh and without spin–orbit coupling. A layer's offset is null where it lacks a fifth or more of the bulk's anions.", "known_errors": "These energies have no measured values to be checked against. Faces of nearly the same energy can have very different barriers, and the search can miss a lower one. Between HfO₂, Hf₀.₅Zr₀.₅O₂ and ZrO₂ on one electrode, beyond the usual shift between those films, 30% of the barriers differed by over 0.25 eV (14% of their mean), and the worst by 2.5 eV, which can reverse the change on switching. So such a difference may come from the face that was found, and not from the film or electrode.", "numerical_checks": "The relaxation took 4 DFT points, and left a largest force of 0.026 eV/Å. A single point with spin ended with no moment over 0.05 µB.", "the_film's_bulk": {"lattice": "stress-free", "atoms_in_its_cell": 12, "that_cell's_r²SCAN+rVV10_edges_A": [5.636, 5.657, 4.96], "angles_deg": [90.0, 90.0, 119.9], "gaps_eV": {"r²SCAN+rVV10": 3.28, "PBEsol": 2.8, "LDA": 2.75, "RPBE": 2.94, "TASK": 3.93, "HSE06": 4.2}, "the_polar_phase's_r²SCAN+rVV10_polarisation_across_the_film_uC_per_cm2": 106.3, "its_PBEsol_optical_permittivity": 5.7}, "the_electrodes": {"crystal": "fluorite-type CoSi₂", "face": "Si-ended CoSi₂(111)", "r²SCAN+rVV10_bulk_a_b_c_A": [5.307, 5.307, 5.307], "principal_strains_to_fit_the_film_percent": [-1.2, -1.7], "atomic_planes": 9, "atoms_in_its_first_plane": {"Si": 7}}, "energy_to_make_it_eV": {"r²SCAN+rVV10": 3.79, "PBEsol": 3.31, "LDA": 3.71, "RPBE": 2.85, "the_methods_agree_in_sign": "yes", "PBEsol_on_a_finer_k-mesh": 3.33}, "without_the_defect": {"outcome": "It stays polar, with 101% of the bulk's polarisation across its middle.", "r²SCAN+rVV10_barriers_at_the_bottom_and_top_eV": {"for_electrons": [0.98, 1.15], "for_holes": [2.34, 2.17]}, "r²SCAN+rVV10_upward_field_MV_per_cm": 1.0}, "r²SCAN+rVV10_surroundings": {"the_emptied_site": {"height_above_the_bottom_cation_plane_A": 16.95, "its_nearest_atoms_before_A": "Al 1.89; Al 1.90; Sc 2.12; Sc 2.17; Si 2.90", "and_after_A": "Al 2.00; Sc 2.27; Al 2.29; Sc 2.38; Si 2.60"}, "electrons_that_the_electrode's_own_atoms_gain_at_the_bottom_and_top_by_Bader": [0.0, 0.91], "cation_planes_from_the_bottom": {"height_A": [0.0, 2.51, 5.0, 7.48, 9.96, 12.44, 14.91, 17.51], "cations'_offset_above_their_layer's_anions_A": [0.48, 0.51, 0.51, 0.5, 0.51, 0.5, 0.5, 0.62], "that_offset_in_the_bulk_A": [0.5, 0.5, 0.5, 0.5, 0.5, 0.5, 0.5, 0.5], "states_at_the_Fermi_level_per_eV_and_cation": [0.013, 0.0012, 0.00016, 6.1e-05, 0.0003, 0.0012, 0.0087, 0.061], "cations'_mean_Bader_charge_e": [2.21, 2.23, 2.23, 2.23, 2.23, 2.23, 2.22, 2.03], "that_offset_without_the_defect_A": [0.49, 0.52, 0.51, 0.51, 0.51, 0.51, 0.5, 0.55], "the_defect's_shift_of_the_bands_against_the_Fermi_level_eV": [-0.02, -0.04, -0.06, -0.09, -0.12, -0.13, -0.14, -0.04]}}, "r²SCAN+rVV10_structure": {"formula": "Al48N71Sc24Si42Co21", "cell_A": [[0.0, 9.81, 0.0], [-8.455, 4.905, 0.0], [-3.443, -0.716, 29.481]], "only_these_atoms_are_printed": "those within 4.5 Å of the defect", "the_emptied_site_x_y_z_A": [-5.87, 9.87, 16.95], "atoms_x_y_z_A": "N -6.74 11.67 14.35; N -6.78 8.10 14.36; N -3.94 3.16 14.37; N -3.99 6.81 14.37; N -3.70 9.87 14.44; N -0.88 4.97 14.59; Sc -5.76 9.87 14.69; Al -2.91 1.70 14.96; Al -0.10 3.26 14.97; Al -5.71 13.12 14.98; Al -2.91 8.23 14.98; Al -0.04 6.65 14.99; Al -5.76 6.66 15.00; N -2.84 1.79 16.85; N -0.11 3.13 16.85; N -2.84 8.13 16.86; N -5.62 13.04 16.87; N -5.74 6.76 16.89; N -8.37 11.62 16.90; Sc -1.03 4.96 17.24; Al -3.81 3.34 17.36; Al -3.92 6.68 17.43; Al -6.58 11.61 17.63; Al -6.92 7.99 17.71; Sc -3.65 9.88 17.81; Si -5.86 9.38 19.50; Si -3.46 2.42 19.77; Si -7.13 12.89 19.81; Co -4.21 7.95 20.08; Co -5.51 11.44 20.22; Co -7.79 8.67 20.31; Si -3.84 10.05 20.96"}, "notes_on_the_results": {"doubts": ["In this stack, the bottom electrode's plane 3, counted from the film, slid over the next by 0.3 Å, out of its crystal's stacking.", "In the capacitor that it's compared with, the bottom electrode's plane 3, counted from the film, slid over the next by 0.3 Å, out of its crystal's stacking."]}, "run_times": ["r²SCAN+rVV10 relaxation of the film's bulk crystal in VASP (12 atoms): 1,844 s on 32 vCPUs (AMD EPYC).", "r²SCAN+rVV10, PBEsol, LDA, RPBE, TASK band edges of the film's bulk crystal in VASP (12 atoms): 82 s on 32 vCPUs (Intel Xeon).", "HSE06 band edges of the film's bulk crystal in VASP (12 atoms): 927 s on 32 vCPUs (AMD EPYC).", "r²SCAN+rVV10 Berry phases and PBEsol optical permittivity of the film's bulk crystal in VASP (12 atoms): 672 s on 32 vCPUs (AMD EPYC).", "r²SCAN+rVV10 relaxation of an electrode's bulk crystal in VASP (12 atoms): 708 s on 16 vCPUs (AMD EPYC).", "r²SCAN+rVV10 relaxation and single points of a molecule in VASP (2 atoms): 178 s on 16 vCPUs (AMD EPYC).", "search for an interface's structure with the learned potential PET-MAD, 2 runs (135 atoms): 779 to 955 s each on 32 vCPUs (AMD EPYC).", "first relaxation of a capacitor with the learned potential PET-MAD, 8 runs (171 to 207 atoms): 20 to 37 s each on 8 vCPUs (AMD EPYC, Intel Xeon).", "r²SCAN+rVV10 relaxation of a capacitor in VASP, with steps from PET-MAD, 12 runs (171 to 207 atoms): 1,772 to 5,567 s each on 32 vCPUs (AMD EPYC, Intel Xeon).", "search for a defect's site with the learned potential PET-MAD, 2 runs (207 atoms): 110 to 114 s each on 32 vCPUs (AMD EPYC).", "r²SCAN+rVV10 single point of a capacitor in VASP, with Bader charges by critic2, 2 runs (206 to 207 atoms): 1,319 to 1,586 s each on 32 vCPUs (Intel Xeon).", "PBEsol, LDA, RPBE single points of a capacitor in VASP, 2 runs (206 to 207 atoms): 1,441 to 1,490 s each on 32 vCPUs (AMD EPYC, Intel Xeon).", "PBEsol single point of a capacitor in VASP, 2 runs (206 to 207 atoms): 937 to 1,598 s each on 32 vCPUs (AMD EPYC, Intel Xeon).", "r²SCAN+rVV10 single point of a capacitor with spin in VASP, 2 runs (206 to 207 atoms): 2,316 to 2,606 s each on 32 vCPUs (AMD EPYC, Intel Xeon).", "single points of a capacitor in VASP, with no result: 2,444 s on 32 vCPUs (AMD EPYC).", "r²SCAN+rVV10 band edges and Berry phase of a crystal that repeats the film's middle in VASP (12 atoms): 71 s on 32 vCPUs (Intel Xeon)."]}